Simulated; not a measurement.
{"property": "segregation of a dopant, solute or vacancy to a planar fault", "host": "GaSb", "host_structure": "zinc-blende", "fault": "coherent twin boundary on (1 1 1)", "guest": "Sc on a site of Ga, neutral", "series": ["Guests on sites of Ga at the coherent twin boundary on (1 1 1) in zinc-blende GaSb"], "definition": "A segregation energy is that of the cell with the guest at a site, less that with it at the reference, 8.4 Å from the fault's middle. A negative one means that the fault binds the guest. The twin is a rotated one, which keeps the crystal's polarity. The record is for this charge alone, which needn't be the stable one.", "method": "r²SCAN, with plane waves and PAW, in a fixed periodic cell of 240 sites, in which the faults lie 18 Å apart and the guest 15.0 Å from its images. The learned potential PET-MAD, which knows no charge, relaxed 20 starts, with the guest or its neighbours pushed off each site. r²SCAN relaxed every atom, from each ideal site, shaken and without symmetry. The plane waves faded out smoothly about a cutoff of 360 eV, with Gaussian smearing of 0.01 eV, and energies are taken to zero width. The k-mesh was 2×2×1, shifted off Γ. The DFT code's search for lower electronic states ran on each final structure, and included magnetic ones. HSE06 and PBEsol repeated the main sites as single points on r²SCAN's structures, at 300 and 300 eV. The structures were scaled by 0.997 for PBEsol, which brings the pure host to that functional's own volume. There is no spin–orbit coupling, and no vibration or temperature. Neighbours are listed out to 3.24 Å, or to 1.22 times the nearest one's distance if that is more.", "known_errors": "No segregation energy has been checked against a measurement. Wider or longer cells moved ten guests' energies by 0.003 eV (3%) on average, and at most by 0.019. A search with about three times the starts, and harder shakes, changed one of 32 cases drawn at random by over 0.01 eV: an interstitial H, by 0.08. None of those guests had a lone pair.", "segregation_energy_on_the_site_nearest_the_fault's_middle_eV": {"r2SCAN": -0.064, "HSE06": -0.053, "PBEsol": -0.068}, "agreement": "The methods agree on the sign. They span 0.015, or 24% of their mean size.", "sites": [{"height_ang": -1.34, "segregation_energy_eV": {"r2SCAN": -0.064, "HSE06": -0.053, "PBEsol": -0.068}, "r2SCAN": {"without_the_guest": {"stacking": "hexagonal", "neighbours_ang": "3 Sb at 2.657, 1 Sb at 2.672", "bader_charge_e": 0.38}, "neighbours_ang": "4 Sb at 2.806", "move_off_the_site_ang": 0.03, "bader_charge_e": 1.58, "gap_on_a_mesh_that_misses_the_band_edges_eV": 1.12}}, {"height_ang": 2.22, "segregation_energy_eV": {"r2SCAN": -0.057, "HSE06": -0.05, "PBEsol": -0.058}, "r2SCAN": {"without_the_guest": {"stacking": "cubic", "neighbours_ang": "4 Sb at 2.655", "bader_charge_e": 0.38}, "neighbours_ang": "3 Sb at 2.807, 1 Sb at 2.820", "move_off_the_site_ang": 0.06, "bader_charge_e": 1.58, "gap_on_a_mesh_that_misses_the_band_edges_eV": 1.07}}, {"height_ang": -4.88, "segregation_energy_eV": {"r2SCAN": -0.006}, "r2SCAN": {"without_the_guest": {"stacking": "cubic", "neighbours_ang": "4 Sb at 2.655", "bader_charge_e": 0.38}, "neighbours_ang": "4 Sb at 2.804", "move_off_the_site_ang": 0.0, "bader_charge_e": 1.58, "gap_on_a_mesh_that_misses_the_band_edges_eV": 1.12}}, {"height_ang": 5.76, "segregation_energy_eV": {"r2SCAN": 0.003}, "r2SCAN": {"without_the_guest": {"stacking": "cubic", "neighbours_ang": "4 Sb at 2.655", "bader_charge_e": 0.38}, "neighbours_ang": "4 Sb at 2.805", "move_off_the_site_ang": 0.0, "bader_charge_e": 1.58, "gap_on_a_mesh_that_misses_the_band_edges_eV": 1.1}}, {"height_ang": -8.42, "role": "the reference", "stands_at_eV": 0.0, "r2SCAN": {"without_the_guest": {"stacking": "cubic", "neighbours_ang": "4 Sb at 2.655", "bader_charge_e": 0.38}, "neighbours_ang": "4 Sb at 2.805", "move_off_the_site_ang": 0.01, "bader_charge_e": 1.58, "gap_on_a_mesh_that_misses_the_band_edges_eV": 1.11}}], "change_in_the_fault's_energy_for_each_percent_of_those_sites_mJ_per_m2": {"about": "It's an estimate for dilute guests spread at random, with no segregation. One part sums the energies on the 3 atomic planes of Ga nearest the fault, and is uncertain by about 0.1, from the reference alone. The other is from the fault's own stress, as each per cent changes the lattice by +0.089%, taken as alike along all axes.", "r2SCAN": -1.0, "its_parts": {"from_the_sites": -1.2, "from_the_lattice": 0.3}}, "relaxation_volume_at_the_reference_from_the_cell's_pressure_r2SCAN_ang3": 15.4, "clean_fault_r2SCAN": {"energy_mJ_per_m2": 21.5, "expansion_along_the_normal_ang": 0.014, "volume_for_each_site_ang3": 28.85}, "perfect_crystal_r2SCAN": {"space_group": "F-43m (216)", "unstrained_cell_to_which_the_indices_refer": {"a_ang": 6.132, "b_ang": 6.132, "c_ang": 6.132, "alpha": 90.0, "beta": 90.0, "gamma": 90.0}, "bulk_modulus_at_fixed_shape_and_sites_GPa": 54, "unstrained_gap_eV": 0.42}, "structures_r2SCAN": {"about": "The atoms are those nearest the guest, in Å from it, with z along the fault's normal.", "cell_ang": [[13.009, -7.511, 0.0], [0.0, 15.021, 0.0], [0.0, 0.0, 35.433]], "at_a_height_of_-1.34_ang": ["Sc 0.000 0.000 0.000", "Sb -0.003 -0.001 2.804", "Sb 2.282 1.317 -0.969", "Sb -0.001 -2.635 -0.969", "Sb -2.283 1.316 -0.969", "Ga 2.198 3.789 -0.029", "Ga 4.380 0.009 -0.029", "Ga -2.183 -3.799 -0.029", "Ga 2.181 -3.800 -0.029", "Ga -2.200 3.789 -0.029", "Ga -4.381 0.008 -0.029", "Ga 2.189 1.264 3.586", "Ga -0.003 -2.532 3.587", "Ga -2.195 1.264 3.587", "Ga 2.198 1.269 -3.611", "Ga -0.001 -2.539 -3.611", "Ga -2.199 1.269 -3.611"], "at_the_reference": ["Sc 0.000 0.000 0.000", "Sb 2.288 1.320 -0.944", "Sb 0.001 -2.641 -0.944", "Sb -2.287 1.321 -0.944", "Sb 0.001 0.000 2.806", "Ga -4.381 0.006 -0.008", "Ga 2.198 3.791 -0.007", "Ga -2.184 -3.798 -0.007", "Ga -2.196 3.792 -0.007", "Ga 4.383 0.006 -0.007", "Ga 2.186 -3.799 -0.008", "Ga -2.187 -1.264 3.584", "Ga 0.001 2.528 3.584", "Ga 2.191 -1.264 3.584", "Ga 0.001 -2.539 -3.587", "Ga -2.198 1.269 -3.587", "Ga 2.199 1.269 -3.587"]}, "run_times": ["r²SCAN relaxation of the perfect crystal, in the DFT code (2 atoms): 9 s on 8 vCPUs (AMD EPYC).", "r²SCAN relaxation of a fault, with single points of it and of the perfect crystal, in the DFT code (20 atoms): 244 s on 16 vCPUs (Intel Xeon).", "a search of a guest's sites and forms on the learned potential PET-MAD (240 atoms): 66 s on 16 vCPUs (Intel Xeon).", "r²SCAN runs of the wide cell without a guest, in the DFT code, 2 runs (240 atoms): 114 to 748 s each on 16 vCPUs (Intel Xeon).", "r²SCAN relaxation and single point of a guest at one site, in the DFT code, 5 runs (240 atoms): 857 to 2,052 s each on 16 vCPUs (AMD EPYC, Intel Xeon).", "HSE06 single points on r²SCAN's structures, in the DFT code (240 atoms): 135 s on one H100.", "PBEsol search for the perfect crystal's volume, in the DFT code (2 atoms): 5 s on 8 vCPUs (AMD EPYC).", "PBEsol single points on r²SCAN's structures, in the DFT code, 3 runs (240 atoms): 296 to 1,202 s each on 16 vCPUs (AMD EPYC, Intel Xeon)."]}